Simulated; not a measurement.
{"material": "I4₁/amd WB(001) on P-4m2 HgCdTe₂(001) [zincblende (100)]", "family": "metals on semiconductors and insulators", "design": {"substrate": "HgCdTe2", "film": "WB", "fit": 1}, "method": "One abrupt interface between two stoichiometric slabs in vacuum, at 0 K, with the film strained to the substrate. Indices are on the axes of each space group's standard setting. Each crystal was relaxed beforehand in r²SCAN+rVV10 in VASP. The learned potential PET-MAD ranked its faces and endings, and with D3 chose the arrangement, and but for magnetic metals and some other magnets set the film's thinning and inner displacements and each slab's far face, which DFT holds as they are. r²SCAN+rVV10 in our DFT code (PAW, 480 eV, dipole correction) relaxed up to 6 Å on each side of the interface, and the same atoms of each slab alone, for up to three pairs of endings. The values are those of the pair with the highest work of separation less the cost of its two cuts, which is the potential's less what the bare slabs gain in DFT. Band edges are those of the unstrained bulk crystals in HSE06, plus any spin–orbit shift from r²SCAN in VASP, lined up by the atoms' potentials in each slab's middle, and followed to the interface along any field there.", "check_against_measurements": {"summary": "The barriers were compared with published measurements on 249 pairs, whatever face was measured and with a pair's two barriers related by its measured gap, and were 0.45 eV off for electrons and 0.53 for holes (root mean square), with the largest misses on wide gaps. Their differences between two substrates under one metal beat predicting none, though for electrons only narrowly without the gaps of over 5 eV, but those between two metals on one substrate didn't: they were 0.44 eV off against 0.38, though 70% of those measured at 0.2 eV or more had the right sign. The works were compared with those of 62 pairs, mostly from liquid drops on ceramics or glass and then raised by 28% (the median by which the solid metals' calculated surface energies exceed their liquids' measured surface tensions), and were 0.76 J/m² too high on average, most of all on nitrides, SiC and diamond, and their differences were worse than predicting none (1.04 against 0.54 J/m²). The dipole is unchecked. Where two metals' barriers were calculated to differ by 0.65 eV or more, the measured difference was typically a third of that, so a ranking of metals is the calculation's, and may not hold in real contacts. The 25 electron barriers that were calculated at 0.6 eV or less, with 1.5 eV or more for holes, were 0.5 eV too low on average. About a fifth of the library was added after this comparison: most of its magnets, ordered alloys and semimetals, every crystal of over 24 atoms, and those with Pr, Nd or a noble gas. Eleven electron barriers with those metals, seven of them Cr's, were then 0.77 eV off, or 0.43 without Cr on BN, which was 2.2 eV too low. Three more were stopped unfinished.", "properties": {"electron barrier": {"bar": "missed, with an error in a change of substrate of 0.63 eV, against a bar of 0.40 and 1.31 for predicting no change", "least_change_taken_as_resolved": "0.65 eV"}, "hole barrier": {"bar": "missed, with an error in a change of substrate of 0.80 eV, against a bar of 0.40 and 1.71 for predicting no change", "least_change_taken_as_resolved": "0.8 eV"}}, "failed": {"a barrier's change between two metals on one substrate": "an error of 0.44 eV, against a bar of 0.40 and 0.38 for predicting no change", "work of separation": "an error in a change of 1.04 J/m², against a bar of 0.45 and 0.54 for predicting no change"}}, "warnings": ["Spin–orbit coupling may close or invert HgCdTe₂'s gap, which these edges don't allow for, so they may be out by a few tenths of an eV.", "Under this face, HgCdTe₂'s ordered cell has planes with unlike shares of Hg and Cd, where a random alloy's are alike. So its bare levels and the values belong to this ordering and ending, and needn't be the alloy's.", "HgCdTe₂ is a small ordered cell, which stands for a crystal whose mixed atoms are usually disordered. Its gap and band edges may differ from a random one's by a few tenths of an eV.", "Nothing tests how far the two crystals would react in time, or whether this interface could be grown. Other faces, endings or oxygen contents can give very different values."], "caution": "Some of these results are doubtful; see the notes after them.", "substrate": {"formula": "HgCdTe2", "space_group": "P-4m2", "lattice_lengths_A": [4.609, 4.609, 6.555], "face": "(001)", "cells_in_the_ending": 2, "outer_planes_before_relaxing": "Hg, Te₂ at 1.6 Å", "on_the_relaxed_bare_face": "each element's outermost atom lies at a depth of 0.0 Å for Hg, 0.1 Å for Te and 1.8 Å for Cd", "hse06_gap_eV": 0.43, "r2scan_rvv10_gap_without_spin_orbit_coupling_eV": 0.29, "spin_orbit_coupling_included": true, "bare_ionisation_energy_eV": 5.04, "bare_electron_affinity_eV": 4.6}, "film": {"formula": "WB", "space_group": "I4_1/amd", "lattice_lengths_A": [3.123, 3.123, 16.836], "face": "(001)", "cells_in_the_ending": 1, "outer_planes_before_relaxing": "B, W at 0.7 Å, W at 2.5 Å", "on_the_relaxed_bare_face": "each element's outermost atom lies at a depth of 0.0 Å for B and 0.5 Å for W", "note": "The lattice lengths are the unstrained crystal's, and the bare levels the strained film's.", "bare_work_function_eV": 4.67}, "fit": "9 cells of WB(001) on 4 of HgCdTe₂(001), with [100] along [010], in 85.0 Å² and 172 atoms; the film is strained by −1.6% and −1.6% in the plane and +1.5% along its normal", "values": {"electron_barrier_eV": -0.22, "hole_barrier_eV": 0.65, "work_of_separation_J_per_m2": 0.92, "shortest_distance_across_A": 2.47, "interface_dipole_eV": 0.29}, "standard_errors": {"electron_barrier_eV": 0.22, "hole_barrier_eV": 0.22, "interface_dipole_eV": 0.22}, "definitions": {"electron_barrier_eV": "The substrate's conduction edge less the Fermi level.", "hole_barrier_eV": "The Fermi level less the substrate's valence edge.", "work_of_separation_J_per_m2": "The energy to part the interface into two relaxed slabs, with the film still strained.", "shortest_distance_across_A": "The shortest distance between an atom of the substrate and one of the film.", "interface_dipole_eV": "How far joining raises the film's levels against the substrate's, from where a common vacuum level puts them.", "standard_errors": "Rough allowances for tied endings, a field in a slab, charge in r²SCAN's bands or a semimetal's gap on the k-mesh. They aren't statistical, and leave out the method's own error."}, "search": ["the learned potential PET-MAD, with D3's dispersion, relaxed 32 placings, and has a work of separation of 0.86 J/m² for this one", "HgCdTe₂(001) is made neutral by a partly filled outer plane, and ends, before relaxing and in 2 cells of its face, in Hg, Te₂ at 1.6 Å", "WB ends, before relaxing and in one cell of its face, in B, W at 0.7 Å, W at 2.5 Å", "HgCdTe₂'s indices are on its ordered cell's axes, and its (001) is the (100) face of its parent zincblende"], "other_endings": [], "bonding": "shortest distance across 2.47 Å (B–Te, the film's atom first); contacts within 1.17 times their covalent radii and 0.7 Å of both atoms' shortest: B–Te 2.4 per nm² at 2.47–2.57 Å, B–Hg 1.2 per nm² at 2.48 Å, W–Te 5.9 per nm² at 2.75–2.87 Å, W–Hg 3.5 per nm² at 2.84–3.16 Å", "structure": {"cell_A": [[0.0, 9.218, 0.0], [-9.218, 0.0, 0.0], [0.0, 0.0, 50.4]], "symbols": "Hg Te Te Cd Cd Te Te Hg Hg Te Te Cd Cd Te Te Hg Hg Te Te Cd Cd Te Te Hg Hg Te Te Cd Cd Te Te Hg Hg Te Te Cd Cd Te Te Hg Hg Te Te Cd Cd Te Te Hg Hg Te Te Cd Cd Te Te Hg Hg Te Te Cd Cd Te Te Hg B W W B B W W B B W W B B W W B B W W B B W W B B W W B B W W B B W W B B W W B B W W B B W W B B W W B B W W B B W W B B W W B B W W B B W W B B W W B B W W B B W W B B W W B B W W B B W W B B W W B B W W B B W W B", "substrate_atoms": 64, "positions_from_the_learned_potential_A": [[-9.22, 0.0, 6.84], [-9.22, 6.58, 6.94], [-0.0, 2.63, 6.95], [-6.91, 2.3, 8.65], [-6.92, 6.9, 8.65], [-6.9, 4.6, 10.28], [-2.32, 4.6, 10.28], [0.0, 0.0, 11.93], [0.0, 4.61, 11.93], [-0.0, 6.91, 13.57], [0.0, 2.3, 13.57], [-6.91, 2.3, 15.2], [-6.91, 6.91, 15.2], [-6.91, 4.61, 16.84], [-2.3, 4.61, 16.84], [0.0, 0.0, 18.48], [0.0, 4.61, 18.48], [-0.0, 6.91, 20.13], [0.0, 2.3, 20.13], [-6.91, 2.3, 21.76], [-6.91, 6.91, 21.76], [-6.91, 4.61, 23.39], [-2.3, 4.61, 23.39], [0.0, 0.0, 25.04], [0.0, 4.61, 25.04], [-9.07, 6.9, 26.88], [-0.26, 2.28, 26.81], [-7.0, 2.44, 28.02], [-6.67, 7.1, 28.52], [-6.04, 4.57, 29.74], [-2.96, 4.37, 29.72], [-9.15, 4.33, 29.79], [-4.61, 4.61, 6.84], [-4.61, 1.98, 6.94], [-4.61, 7.24, 6.95], [-2.3, 6.91, 8.65], [-2.31, 2.3, 8.65], [-2.29, 9.21, 10.28], [-6.93, 9.21, 10.28], [-4.61, 4.61, 11.93], [-4.61, 0.0, 11.93], [-4.61, 2.3, 13.57], [-4.61, 6.91, 13.57], [-2.3, 6.91, 15.2], [-2.3, 2.3, 15.2], [-2.3, 0.0, 16.84], [-6.91, 0.0, 16.84], [-4.61, 4.61, 18.48], [-4.61, 0.0, 18.48], [-4.61, 2.3, 20.13], [-4.61, 6.91, 20.13], [-2.3, 6.91, 21.76], [-2.3, 2.3, 21.76], [-2.3, 0.0, 23.39], [-6.91, 0.0, 23.39], [-4.61, 4.61, 25.04], [-4.61, 0.0, 25.04], [-4.6, 2.3, 26.55], [-4.56, 6.92, 26.62], [-2.29, 6.88, 28.31], [-2.62, 1.77, 28.55], [-9.12, 8.95, 30.36], [-6.03, 0.46, 29.77], [-3.09, 8.78, 30.13], [-7.59, 8.88, 43.56], [-9.12, 7.35, 43.07], [-7.59, 8.88, 41.23], [-6.05, 7.35, 40.57], [-7.59, 7.35, 39.49], [-9.12, 5.81, 38.78], [-7.58, 7.34, 36.98], [-6.05, 8.89, 36.28], [-6.05, 7.34, 35.2], [-7.58, 5.79, 34.53], [-6.05, 7.33, 32.74], [-7.59, 5.84, 32.2], [-7.59, 2.74, 43.56], [-9.12, 1.2, 43.07], [-7.59, 2.74, 41.23], [-6.05, 1.2, 40.57], [-7.59, 1.2, 39.49], [-9.12, 8.88, 38.78], [-7.58, 1.21, 36.99], [-6.05, 2.74, 36.27], [-6.05, 1.22, 35.22], [-7.59, 8.9, 34.55], [-6.04, 1.17, 32.56], [-7.58, 8.86, 32.22], [-7.59, 5.81, 43.56], [-9.12, 4.27, 43.07], [-7.59, 5.81, 41.23], [-6.05, 4.28, 40.57], [-7.59, 4.28, 39.49], [-9.12, 2.74, 38.78], [-7.58, 4.27, 36.99], [-6.05, 5.81, 36.27], [-6.05, 4.27, 35.24], [-7.57, 2.75, 34.51], [-6.06, 4.29, 32.53], [-7.6, 2.72, 32.17], [-4.51, 8.88, 43.56], [-6.05, 7.35, 43.07], [-4.51, 8.88, 41.23], [-2.98, 7.35, 40.57], [-4.51, 7.35, 39.49], [-6.05, 5.81, 38.78], [-4.51, 7.34, 36.98], [-2.97, 8.89, 36.27], [-2.98, 7.34, 35.19], [-4.51, 5.78, 34.53], [-2.99, 7.34, 32.69], [-4.52, 5.84, 32.2], [-4.51, 2.74, 43.56], [-6.05, 1.2, 43.07], [-4.51, 2.74, 41.23], [-2.98, 1.2, 40.57], [-4.51, 1.2, 39.49], [-6.05, 8.88, 38.78], [-4.51, 1.21, 36.99], [-2.98, 2.74, 36.26], [-2.98, 1.22, 35.19], [-4.52, 8.9, 34.56], [-2.98, 1.23, 32.7], [-4.5, 8.87, 32.25], [-4.51, 5.81, 43.56], [-6.05, 4.27, 43.07], [-4.51, 5.81, 41.23], [-2.98, 4.28, 40.57], [-4.51, 4.28, 39.49], [-6.05, 2.74, 38.78], [-4.51, 4.27, 36.99], [-2.98, 5.81, 36.27], [-2.98, 4.27, 35.23], [-4.52, 2.76, 34.51], [-2.97, 4.29, 32.53], [-4.5, 2.72, 32.16], [-1.44, 8.88, 43.56], [-2.98, 7.35, 43.07], [-1.44, 8.88, 41.23], [-9.12, 7.35, 40.57], [-1.44, 7.35, 39.49], [-2.98, 5.81, 38.78], [-1.44, 7.34, 36.98], [-9.12, 8.89, 36.28], [-9.12, 7.34, 35.21], [-1.44, 5.79, 34.53], [-9.12, 7.34, 32.68], [-1.43, 5.84, 32.18], [-1.44, 2.74, 43.56], [-2.98, 1.2, 43.07], [-1.44, 2.74, 41.23], [-9.12, 1.2, 40.57], [-1.44, 1.2, 39.49], [-2.98, 8.88, 38.78], [-1.44, 1.21, 36.98], [-9.12, 2.74, 36.26], [-9.12, 1.22, 35.21], [-1.43, 8.89, 34.55], [-9.12, 1.21, 32.68], [-1.46, 8.89, 32.2], [-1.44, 5.81, 43.56], [-2.98, 4.27, 43.07], [-1.44, 5.81, 41.23], [-9.12, 4.28, 40.57], [-1.44, 4.28, 39.49], [-2.98, 2.74, 38.78], [-1.44, 4.27, 36.99], [-9.12, 5.81, 36.27], [-9.12, 4.27, 35.21], [-1.44, 2.76, 34.52], [-9.13, 4.28, 32.62], [-1.44, 2.72, 32.19]], "relaxed_positions_A": [[-9.22, 0.0, 6.84], [-9.22, 6.58, 6.94], [-0.0, 2.63, 6.95], [-6.91, 2.3, 8.65], [-6.92, 6.9, 8.65], [-6.9, 4.6, 10.28], [-2.32, 4.6, 10.28], [0.0, 0.0, 11.93], [0.0, 4.61, 11.93], [0.0, 6.91, 13.57], [0.0, 2.3, 13.57], [-6.91, 2.3, 15.2], [-6.91, 6.91, 15.2], [-6.91, 4.61, 16.84], [-2.3, 4.61, 16.84], [0.0, 0.0, 18.48], [0.0, 4.61, 18.48], [0.0, 6.91, 20.13], [0.0, 2.3, 20.13], [-6.91, 2.3, 21.76], [-6.91, 6.91, 21.76], [-6.91, 4.61, 23.39], [-2.3, 4.61, 23.39], [0.0, 0.0, 25.04], [0.0, 4.61, 25.04], [-9.09, 6.9, 26.86], [-0.22, 2.31, 26.79], [-6.91, 2.55, 27.91], [-6.71, 7.23, 28.55], [-6.04, 4.68, 29.76], [-3.07, 4.27, 29.74], [-9.16, 4.22, 29.73], [-4.61, 4.61, 6.84], [-4.61, 1.98, 6.94], [-4.61, 7.24, 6.95], [-2.3, 6.91, 8.65], [-2.31, 2.3, 8.65], [-2.29, 9.21, 10.28], [-6.93, 9.21, 10.28], [-4.61, 4.61, 11.93], [-4.61, 0.0, 11.93], [-4.61, 2.3, 13.57], [-4.61, 6.91, 13.57], [-2.3, 6.91, 15.2], [-2.3, 2.3, 15.2], [-2.3, 0.0, 16.84], [-6.91, 0.0, 16.84], [-4.61, 4.61, 18.48], [-4.61, 0.0, 18.48], [-4.61, 2.3, 20.13], [-4.61, 6.91, 20.13], [-2.3, 6.91, 21.76], [-2.3, 2.3, 21.76], [-2.3, 0.0, 23.39], [-6.91, 0.0, 23.39], [-4.61, 4.61, 25.04], [-4.61, 0.0, 25.04], [-4.47, 2.3, 26.54], [-4.58, 6.93, 26.62], [-2.3, 6.7, 28.34], [-2.55, 1.66, 28.69], [-9.19, 8.97, 30.26], [-6.04, 0.58, 29.71], [-3.24, 8.58, 30.1], [-7.59, 8.87, 43.55], [-9.12, 7.34, 43.06], [-7.59, 8.87, 41.21], [-6.05, 7.34, 40.56], [-7.59, 7.34, 39.48], [-9.12, 5.8, 38.77], [-7.58, 7.34, 36.97], [-6.05, 8.88, 36.25], [-6.05, 7.33, 35.18], [-7.59, 5.78, 34.51], [-6.05, 7.33, 32.69], [-7.59, 5.83, 32.21], [-7.59, 2.73, 43.55], [-9.12, 1.19, 43.06], [-7.59, 2.73, 41.21], [-6.05, 1.19, 40.56], [-7.59, 1.19, 39.48], [-9.12, 8.87, 38.77], [-7.59, 1.19, 36.98], [-6.05, 2.73, 36.25], [-6.05, 1.2, 35.19], [-7.59, 8.89, 34.54], [-6.05, 1.17, 32.51], [-7.58, 8.87, 32.27], [-7.59, 5.8, 43.55], [-9.12, 4.26, 43.06], [-7.59, 5.8, 41.21], [-6.05, 4.27, 40.56], [-7.59, 4.27, 39.48], [-9.12, 2.73, 38.77], [-7.59, 4.27, 36.98], [-6.05, 5.8, 36.25], [-6.06, 4.26, 35.19], [-7.59, 2.73, 34.51], [-6.06, 4.28, 32.53], [-7.6, 2.72, 32.19], [-4.51, 8.87, 43.55], [-6.05, 7.34, 43.06], [-4.51, 8.87, 41.21], [-2.98, 7.34, 40.56], [-4.51, 7.34, 39.48], [-6.05, 5.8, 38.77], [-4.51, 7.34, 36.97], [-2.98, 8.88, 36.24], [-2.98, 7.33, 35.17], [-4.51, 5.78, 34.53], [-2.98, 7.32, 32.64], [-4.52, 5.81, 32.26], [-4.51, 2.73, 43.55], [-6.05, 1.19, 43.06], [-4.51, 2.73, 41.21], [-2.98, 1.19, 40.56], [-4.51, 1.19, 39.48], [-6.05, 8.87, 38.77], [-4.51, 1.19, 36.97], [-2.98, 2.73, 36.25], [-2.97, 1.2, 35.17], [-4.52, 8.89, 34.51], [-2.98, 1.2, 32.67], [-4.5, 8.86, 32.22], [-4.51, 5.8, 43.55], [-6.05, 4.26, 43.06], [-4.51, 5.8, 41.21], [-2.98, 4.27, 40.56], [-4.51, 4.27, 39.48], [-6.05, 2.73, 38.77], [-4.51, 4.26, 36.99], [-2.97, 5.8, 36.26], [-2.98, 4.26, 35.19], [-4.52, 2.74, 34.51], [-2.98, 4.26, 32.52], [-4.52, 2.73, 32.22], [-1.44, 8.87, 43.55], [-2.98, 7.34, 43.06], [-1.44, 8.87, 41.21], [-9.12, 7.34, 40.56], [-1.44, 7.34, 39.48], [-2.98, 5.8, 38.77], [-1.44, 7.34, 36.98], [-9.12, 8.88, 36.26], [-9.12, 7.33, 35.18], [-1.44, 5.79, 34.53], [-9.12, 7.35, 32.58], [-1.44, 5.81, 32.22], [-1.44, 2.73, 43.55], [-2.98, 1.19, 43.06], [-1.44, 2.73, 41.21], [-9.12, 1.19, 40.56], [-1.44, 1.19, 39.48], [-2.98, 8.87, 38.77], [-1.44, 1.2, 36.97], [-9.12, 2.73, 36.25], [-9.12, 1.21, 35.19], [-1.43, 8.87, 34.53], [-9.13, 1.19, 32.61], [-1.46, 8.87, 32.25], [-1.44, 5.8, 43.55], [-2.98, 4.26, 43.06], [-1.44, 5.8, 41.21], [-9.12, 4.27, 40.56], [-1.44, 4.27, 39.48], [-2.98, 2.73, 38.77], [-1.44, 4.26, 36.99], [-9.12, 5.8, 36.26], [-9.12, 4.26, 35.2], [-1.44, 2.75, 34.51], [-9.13, 4.27, 32.57], [-1.46, 2.71, 32.2]], "largest_force_eV_per_A": 0.049}, "notes_on_the_results": {"known_limit": "Against measurements of liquid metals on crystals with a gap, this method's works of separation did worse than predicting no change. They are those of ideal, clean faces, and can be many times the measured ones, above all on diamond, SiC and nitrides. ", "warnings": ["HgCdTe₂'s bare levels, and so the dipole, are those of its partly filled plane, and may be far from a real surface's. So may the line-up, where the crystals hardly bond.", "The Fermi level has reached r²SCAN's own conduction band, whose carriers hold it back, so the barriers are less sure. The edges are read just behind the relaxed atoms.", "A negative barrier's size isn't reliable, since the edges were corrected after the charge had settled, and the k-mesh misses the band's extremum. It means that there is little or no barrier, and that the other is about the gap.", "The joined cell has rearranged, moving an atom of Te in HgCdTe₂ by 2.4 Å, and another search could end elsewhere.", "Alone, the slab of HgCdTe₂ has rearranged, moving an atom of Hg by 1.5 Å. Its bare levels are that slab's, and the work is measured against it."]}, "run_times": ["structure search with the learned potential PET-MAD and D3 (172 atoms): 405 s on 16 vCPUs (AMD EPYC).", "r²SCAN+rVV10 potentials and edges of a bulk crystal in our DFT code (4 atoms): 4 s on 16 vCPUs (AMD EPYC).", "HSE06 band edges of a bulk crystal in our DFT code (4 atoms): 8 s on 16 vCPUs (AMD EPYC).", "r²SCAN+rVV10 relaxation of a slab in our DFT code, 3 runs (64 to 172 atoms): 93 to 873 s each on 16 vCPUs (Intel Xeon).", "r²SCAN+rVV10 single point of a slab in our DFT code (172 atoms): 373 s on 60 vCPUs (Intel Xeon).", "r²SCAN+rVV10 single point of a slab in our DFT code, 2 runs (64 to 108 atoms): 86 to 186 s each on 16 vCPUs (Intel Xeon)."]}